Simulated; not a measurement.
{"formula": "Y6IrBr10", "space_group": "P-1", "property": "orbital make-up of the electronic states", "method": {"name": "r²SCAN+rVV10, with Löwdin's projections of the states", "program": "our DFT code", "known_error": "In our tests on 61 crystals, our DFT code and VASP agreed within 0.05 eV on a centre and 1 point on a share nine times in ten, but another choice of orbitals often changes a share by 10 to 60% of itself, and typically moves a centre by 0.1 eV, or by 0.3 for an early metal's d and 0.7 for a metal's p."}, "notes": ["Our DFT code projects the states on free atoms' orbitals, made orthogonal by Löwdin's method, and our own script averages over energy, so counts and shares are approximate.", "A shell's centre is the mean energy of the middle 80% of its filled states, over all its element's atoms, and its marks are the means around their 10% and 90% points. Its count includes its share of the bonds, so a formally empty shell has one too.", "Energies are from the valence-band top, and states are counted down to −12 eV, or −17 for Y 4d and Br 4p. A shell may have gaps between its marks, so its centre is a mean and needn't be a level. Weight in a distant band can pull a mark far out, and the centre too.", "The shares of the highest filled and the lowest empty state are means over any states that are degenerate with them. Those within 0.3 eV can differ, since a flatter band nearby can outweigh that state.", "The rest of the states lies in shells that aren't named, such as most elements' outer s, or in no orbital, as between the atoms. Most metals' empty p shells aren't projected on, so their neighbours' counts and shares take in part of that weight.", "The d shell of Y is wide enough to take in part of the neighbours' states, so its weight in the filled states can be too high.", "These states are calculated without spin–orbit coupling, which would split Br 4p and Ir 5d.", "The remaining notes are on the crystal's structure and ground state.", "The ground state's two gaps alone don't show whether spin–orbit coupling has inverted the bands.", "r²SCAN+rVV10 can choose the wrong magnetic order, or give one to a crystal that really has none."], "caution": "The crystal's structure or ground state is in some doubt; see the notes after the results.", "structure": {"cell": {"a": 7.25, "b": 9.001, "c": 9.109, "alpha": 108.83, "beta": 97.27, "gamma": 106.09}, "sites": [["Y", "2i", 0.026, 0.7004, 0.9074], ["Y", "2i", 0.1253, 0.0447, 0.7457], ["Y", "2i", 0.3747, 0.1433, 0.1844], ["Ir", "1a", 0, 0, 0], ["Br", "2i", 0.0901, 0.3728, 0.8216], ["Br", "2i", 0.1998, 0.7304, 0.6399], ["Br", "2i", 0.2663, 0.0885, 0.4649], ["Br", "2i", 0.3665, 0.4684, 0.279], ["Br", "2i", 0.4483, 0.8169, 0.0877]], "relaxed_in": "r²SCAN+rVV10", "starting_structure": "a guess, made by putting other elements into another crystal's structure, and relaxing or resizing it with learned potentials"}, "values": {"filled_shells": {"Y 4d": {"electrons_per_atom": 1.8, "centre_eV": -3.32, "lower_mark_eV": -6.1, "upper_mark_eV": -0.3}, "Ir 5d": {"electrons_per_atom": 7.8, "centre_eV": -3.09, "lower_mark_eV": -3.5, "upper_mark_eV": -2.9}, "Br 4p": {"electrons_per_atom": 5.4, "centre_eV": -5.18, "lower_mark_eV": -6.3, "upper_mark_eV": -4.1}}, "shares_within_0.3_eV_of_the_valence_band_top_percent": {"Y 4d": 73, "Br 4p": 7, "the rest": 19}, "shares_within_0.3_eV_of_the_conduction_band_bottom_percent": {"Y 4d": 74, "Br 4p": 8, "the rest": 18}, "shares_of_the_highest_filled_state_percent": {"Y 4d": 72, "Br 4p": 9, "the rest": 20}, "shares_of_the_lowest_empty_state_percent": {"Y 4d": 73, "Br 4p": 8, "the rest": 20}, "other_spins_edge_below_the_valence_band_top_eV": 0.07, "other_spins_edge_above_the_conduction_band_bottom_eV": 0.81, "top_and_bottom_have_opposite_spins": false}, "ground_state": {"method": "r²SCAN+rVV10", "program": "our DFT code", "energy_above_hull_meV_per_atom": 0, "magnetic_order": "ferromagnetic", "kind_of_order_is_decided_in_this_method": false}, "notes_on_the_results": {"notes": ["The remaining notes are on the crystal's structure and ground state.", "In r²SCAN+rVV10, a gap as narrow as this crystal's is often half the real one, or less."]}, "run_times": {"this_property": ["Our DFT code, r²SCAN+rVV10 single point with density of states (17 atoms, 80 k-points, 392-point k-mesh for the density of states, spin-polarised): 3.8 min on 16 vCPUs (Intel Xeon)."]}}